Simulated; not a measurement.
{"material": "amorphous Sb₂₅Se₇₅", "family": "chalcogenide glasses", "design": {"Ge": 0, "As": 0, "Sb": 25, "Si": 0, "Ga": 0, "chalcogens": {"Se": 100}}, "nominal_atomic_percent": {"Sb": 25, "Se": 75.0}, "method": "One small cell of this glass. Two learned potentials were used, both NEPs fitted to r²SCAN-D3. The second is the first, fitted further with 1,739 structures of Sb with S, Se or Te. The second quenched this cell from the melt, at the density of its own larger glasses. The first's quench, which is also among the runs, only gave the glass's own record its density. r²SCAN-D3 in the DFT code relaxed the atoms without spin, with the volume held, and HSE06 was run on the result. A gap lies between a cell's highest filled and lowest empty levels at Γ. The gap without tail states leaves about four orbitals per hundred atoms out of each band. The formation energy is from the elements' crystals, with no correction. The quench is many orders of magnitude faster than any real melt's, and the glass has no hydrogen or pores, so a deposited film may be denser or lighter. This composition may crystallise or unmix when it is really melted. The potentials' structures are approximate, which can leave the gaps a little too narrow, and the second's haven't been compared with measurements. No glass with Sb and without Ge was compared with measurements.", "check_against_measurements": "None of these values has been checked against measurements.", "atoms_in_the_cell": {"Sb": 20, "Se": 60}, "shows_crystalline_order": false, "formation_energy_ev_per_atom": -0.082, "r2scan_gap_ev": null, "r2scan_gap_without_tail_states_ev": 1.57, "hse06_gap_ev": null, "hse06_gap_without_tail_states_ev": 2.062, "relaxation": {"converged": true, "largest_force_left_ev_per_angstrom": 0.041}, "structure_from_the_learned_potential": {"cubic_cell_side_angstrom": 13.539, "positions_angstrom": {"Sb": [[12.263, 6.08, 10.093], [3.425, 11.351, 6.346], [6.292, 5.333, 8.397], [8.859, 12.796, 9.015], [2.672, 0.969, 9.3], [8.477, 0.824, 0.53], [13.037, 7.552, 5.405], [3.326, 2.056, 13.31], [10.226, 3.692, 12.641], [1.996, 1.269, 4.396], [5.06, 10.514, 12.043], [12.709, 9.023, 12.366], [10.321, 12.804, 4.719], [11.951, 11.936, 1.219], [12.064, 10.737, 8.329], [1.906, 6.064, 7.624], [3.615, 6.816, 2.473], [6.064, 5.42, 0.047], [2.239, 5.296, 12.188], [5.071, 3.618, 5.509]], "Se": [[6.066, 11.348, 6.555], [8.535, 6.279, 4.789], [0.516, 2.61, 8.744], [4.7, 3.28, 8.096], [4.775, 6.96, 9.8], [5.919, 5.622, 2.641], [8.476, 2.233, 6.892], [11.69, 12.196, 12.023], [13.294, 1.443, 5.698], [8.768, 9.878, 5.341], [12.106, 10.885, 4.382], [1.607, 9.401, 13.311], [9.718, 9.614, 7.483], [10.246, 7.813, 10.169], [1.443, 11.775, 13.225], [9.775, 5.336, 1.14], [0.005, 11.17, 6.197], [9.386, 12.067, 11.554], [4.093, 3.608, 11.342], [1.307, 12.223, 9.431], [11.554, 9.373, 1.103], [8.633, 6.292, 11.005], [1.59, 12.161, 3.299], [9.513, 12.075, 2.325], [6.714, 13.255, 5.33], [2.96, 10.696, 8.865], [5.681, 1.798, 2.533], [6.597, 9.087, 1.921], [10.954, 1.623, 0.498], [10.386, 3.577, 6.505], [4.013, 7.139, 13.37], [13.199, 5.239, 6.589], [0.654, 7.661, 9.354], [13.002, 4.507, 2.925], [0.183, 3.078, 11.045], [5.709, 8.881, 8.698], [12.758, 6.398, 12.651], [5.346, 6.156, 6.121], [4.534, 9.224, 3.06], [7.724, 7.349, 12.923], [6.667, 10.936, 0.506], [11.979, 1.103, 3.781], [5.477, 13.112, 3.31], [2.087, 4.056, 0.93], [2.958, 12.392, 1.412], [1.085, 1.182, 12.163], [7.799, 2.798, 12.379], [5.281, 13.139, 11.849], [10.64, 4.164, 2.934], [9.72, 8.146, 4.025], [11.289, 13.197, 8.186], [3.276, 0.442, 6.661], [7.991, 2.279, 2.683], [9.609, 5.766, 6.831], [2.636, 3.937, 4.776], [5.236, 13.436, 9.547], [8.557, 1.869, 9.224], [6.98, 9.976, 10.354], [2.078, 7.876, 5.741], [13.281, 6.806, 2.872]]}}, "structure_relaxed_by_dft": {"cubic_cell_side_angstrom": 13.539, "positions_angstrom": {"Sb": [[11.932, 6.093, 10.337], [2.993, 11.378, 6.287], [6.273, 4.948, 8.499], [8.479, 13.232, 9.566], [1.97, 1.136, 9.601], [8.626, 1.003, 0.829], [13.257, 7.634, 5.389], [3.833, 2.207, 12.763], [9.866, 4.058, 12.905], [2.188, 0.896, 3.933], [5.288, 10.444, 12.229], [12.119, 9.179, 12.432], [10.546, 12.763, 4.332], [12.577, 12.411, 0.872], [11.283, 10.643, 8.394], [2.402, 5.574, 6.844], [3.567, 6.706, 2.297], [5.643, 5.543, 13.138], [1.743, 5.352, 12.091], [5.243, 3.724, 5.331]], "Se": [[5.534, 10.616, 6.546], [8.508, 6.58, 4.929], [13.419, 2.705, 9.266], [4.812, 2.92, 7.786], [4.663, 6.457, 10.014], [5.77, 5.309, 2.198], [8.413, 2.454, 7.204], [11.829, 12.32, 11.812], [0.178, 0.971, 5.498], [8.853, 9.985, 5.022], [12.417, 10.917, 4.416], [0.819, 9.112, 11.117], [9.246, 9.442, 7.273], [10.004, 7.961, 10.167], [2.186, 12.289, 12.67], [9.53, 5.471, 1.562], [13.165, 11.09, 6.632], [9.435, 12.384, 11.901], [3.46, 3.752, 10.751], [0.842, 12.328, 9.378], [13.358, 9.924, 1.027], [8.363, 6.362, 10.63], [1.966, 11.981, 2.931], [10.165, 12.011, 1.836], [6.751, 12.502, 6.001], [2.912, 11.319, 8.885], [6.105, 1.065, 3.068], [6.797, 8.74, 2.087], [10.987, 1.955, 0.405], [10.321, 3.694, 6.655], [3.878, 7.499, 13.334], [13.281, 5.414, 6.668], [0.274, 7.641, 9.338], [12.937, 4.52, 2.738], [13.332, 3.461, 11.493], [5.156, 8.593, 9.095], [12.392, 6.543, 12.847], [5.507, 6.158, 6.314], [4.79, 8.836, 3.289], [7.803, 7.019, 12.891], [6.992, 10.592, 0.669], [12.031, 1.372, 3.911], [6.552, 12.39, 3.607], [2.22, 4.086, 0.7], [3.442, 12.431, 1.11], [1.386, 1.06, 12.274], [7.544, 2.872, 12.768], [6.129, 12.965, 12.321], [10.634, 4.286, 3.245], [9.978, 8.159, 3.995], [10.652, 13.139, 8.158], [3.473, 0.392, 6.137], [8.251, 2.107, 3.219], [9.599, 5.931, 6.912], [2.761, 4.113, 4.685], [4.959, 0.701, 10.72], [8.423, 2.332, 9.598], [6.857, 9.648, 10.321], [2.335, 7.902, 5.668], [13.2, 6.831, 2.827]]}}, "notes_on_the_results": {"why_null": "Values of r2scan_gap_ev and hse06_gap_ev that aren't known to be sound are left out."}, "run_times": ["the first learned potential's quench at 0.5 K/ps in LAMMPS, 4 melts to a run, 4 runs (400 atoms): 5,513 to 5,939 s each on 4 vCPUs (AMD EPYC).", "the second learned potential's quench at 0.5 K/ps in LAMMPS, 16 melts to a run: 7,850 s on 16 vCPUs (AMD EPYC).", "the second learned potential's quench of small cells in LAMMPS, 6 cells to a run: 116 s on 8 vCPUs (AMD EPYC).", "r²SCAN-D3 relaxation of the atoms in the DFT code, 6 cells to a run: 620 s on 16 vCPUs (Intel Xeon).", "HSE06 single point, 6 cells to a run: 194 s on 16 vCPUs (Intel Xeon).", "r²SCAN-D3 single point, 6 cells to a run: 44 s on 16 vCPUs (Intel Xeon)."]}